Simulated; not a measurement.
{"series": "The ideal strength of zinc-blende crystals in compression along [1 0 0]", "what_changes": "the crystal", "about": "These values are gathered from the members' own records, and the series may have further members that aren't given here. A pair of members is compared in the methods that have both. The methods disagree on it if two put it in opposite orders, each by more than any stated margin, and it's otherwise too close to tell if one is within that margin. Signs are counted likewise. A percentage is null where the mean size is within the margin. Agreement between methods doesn't show that they're right.", "quantities": [{"quantity": "the peak stress, in GPa", "methods_and_checks": ["The ideal strength is the first peak of the true stress against the engineering strain, along a path that keeps the cell's periodicity and the symmetry that the load leaves. It is an upper bound for a crystal with no defects, and real ones usually fail far below it. Each functional followed its own path in VASP 6.6.1 (a patched build), but any value of HSE06's is an estimate from a single point. Values of this sort haven't been checked against measurements."], "members": [{"member": "zinc-blende BAs", "r2SCAN": 35.0, "PBEsol": 29.2, "RPBE": 30.1, "HSE06": 34.4}, {"member": "zinc-blende AlAs", "note": "In r²SCAN there is no peak. The stress hadn't clearly fallen at a strain of 30.0%, where the path was ended. Its highest was 10.3 GPa.", "PBEsol": 6.98, "RPBE": 8.24}, {"member": "zinc-blende SiC", "note": "In r²SCAN there is no peak. The stress hadn't clearly fallen at a strain of 30.0%, where the path was ended. Its highest was 59.7 GPa. In PBEsol there is no peak. The stress hadn't clearly fallen at a strain of 30.0%, where the path was ended. Its highest was 45.8 GPa. In RPBE there is no peak. The stress hadn't clearly fallen at a strain of 30.0%, where the path was ended. Its highest was 48.3 GPa."}, {"member": "zinc-blende GaAs", "r2SCAN": 9.64, "PBEsol": 7.62, "RPBE": 8.1, "HSE06": 9.77}, {"member": "zinc-blende GaSb", "r2SCAN": 6.19, "PBEsol": 4.79, "RPBE": 5.16, "HSE06": 6.39}, {"member": "zinc-blende CdTe", "note": "In r²SCAN the path becomes unstable at about 28.4% strain and 3.13 GPa, which is 93% of its highest stress, by a soft phonon at q = (0, 1, 0). Beyond that the crystal would leave this path. It may fail there, or turn into a less symmetric form that carries more, which wasn't followed. In r²SCAN there is no peak. The stress hadn't clearly fallen at a strain of 30.0%, where the path was ended. Its highest was 3.38 GPa. In PBEsol there is no peak. The stress hadn't clearly fallen at a strain of 30.0%, where the path was ended. Its highest was 2.82 GPa. In RPBE there is no peak. The stress hadn't clearly fallen at a strain of 30.0%, where the path was ended. Its highest was 3.47 GPa."}, {"member": "zinc-blende InP", "note": "In r²SCAN there is no peak. The stress hadn't clearly fallen at a strain of 30.0%, where the path was ended. Its highest was 7.3 GPa. In RPBE there is no peak. The stress hadn't clearly fallen at a strain of 30.0%, where the path was ended. Its highest was 6.63 GPa.", "PBEsol": 5.82}, {"member": "zinc-blende InAs", "note": "In r²SCAN there is no peak. The stress hadn't clearly fallen at a strain of 30.0%, where the path was ended. Its highest was 5.75 GPa.", "PBEsol": 4.63, "RPBE": 5.13}], "agreement": {"margin": 0.2, "all methods": {"on_each_member's_sign": {"agree": 5, "disagree": 0}, "on_each_pair's_order": {"agree": 8, "disagree": 0, "too_close_to_tell": 2}}, "RPBE against PBEsol": {"on_each_member's_sign": {"agree": 5, "disagree": 0}, "on_each_pair's_order": {"agree": 8, "disagree": 0, "too_close_to_tell": 2}, "mean_difference": 0.702, "mean_absolute_difference_as_percent_of_the_mean_size": 6.6, "mean_absolute_difference_in_changes_between_members_as_percent_of_their_mean_size": 4.2}, "r2SCAN against PBEsol": {"on_each_member's_sign": {"agree": 3, "disagree": 0}, "on_each_pair's_order": {"agree": 3, "disagree": 0}, "mean_difference": 3.07, "mean_absolute_difference_as_percent_of_the_mean_size": 22.2, "mean_absolute_difference_in_changes_between_members_as_percent_of_their_mean_size": 18.0}, "HSE06 against PBEsol": {"on_each_member's_sign": {"agree": 3, "disagree": 0}, "on_each_pair's_order": {"agree": 3, "disagree": 0}, "mean_difference": 2.98, "mean_absolute_difference_as_percent_of_the_mean_size": 21.5, "mean_absolute_difference_in_changes_between_members_as_percent_of_their_mean_size": 14.7}}}, {"quantity": "the strain at the peak, in per cent", "methods_and_checks": ["The ideal strength is the first peak of the true stress against the engineering strain, along a path that keeps the cell's periodicity and the symmetry that the load leaves. It is an upper bound for a crystal with no defects, and real ones usually fail far below it. Each functional followed its own path in VASP 6.6.1 (a patched build), but any value of HSE06's is an estimate from a single point. Values of this sort haven't been checked against measurements."], "members": [{"member": "zinc-blende BAs", "r2SCAN": 24.0, "PBEsol": 24.0, "RPBE": 24.0}, {"member": "zinc-blende AlAs", "note": "In r²SCAN there is no peak. The stress hadn't clearly fallen at a strain of 30.0%, where the path was ended. Its highest was 10.3 GPa.", "PBEsol": 20.0, "RPBE": 22.0}, {"member": "zinc-blende SiC", "note": "In r²SCAN there is no peak. The stress hadn't clearly fallen at a strain of 30.0%, where the path was ended. Its highest was 59.7 GPa. In PBEsol there is no peak. The stress hadn't clearly fallen at a strain of 30.0%, where the path was ended. Its highest was 45.8 GPa. In RPBE there is no peak. The stress hadn't clearly fallen at a strain of 30.0%, where the path was ended. Its highest was 48.3 GPa."}, {"member": "zinc-blende GaAs", "r2SCAN": 20.0, "PBEsol": 18.0, "RPBE": 20.0}, {"member": "zinc-blende GaSb", "r2SCAN": 18.0, "PBEsol": 14.0, "RPBE": 18.0}, {"member": "zinc-blende CdTe", "note": "In r²SCAN the path becomes unstable at about 28.4% strain and 3.13 GPa, which is 93% of its highest stress, by a soft phonon at q = (0, 1, 0). Beyond that the crystal would leave this path. It may fail there, or turn into a less symmetric form that carries more, which wasn't followed. In r²SCAN there is no peak. The stress hadn't clearly fallen at a strain of 30.0%, where the path was ended. Its highest was 3.38 GPa. In PBEsol there is no peak. The stress hadn't clearly fallen at a strain of 30.0%, where the path was ended. Its highest was 2.82 GPa. In RPBE there is no peak. The stress hadn't clearly fallen at a strain of 30.0%, where the path was ended. Its highest was 3.47 GPa."}, {"member": "zinc-blende InP", "note": "In r²SCAN there is no peak. The stress hadn't clearly fallen at a strain of 30.0%, where the path was ended. Its highest was 7.3 GPa. In RPBE there is no peak. The stress hadn't clearly fallen at a strain of 30.0%, where the path was ended. Its highest was 6.63 GPa.", "PBEsol": 22.0}, {"member": "zinc-blende InAs", "note": "In r²SCAN there is no peak. The stress hadn't clearly fallen at a strain of 30.0%, where the path was ended. Its highest was 5.75 GPa.", "PBEsol": 20.0, "RPBE": 22.0}], "agreement": {"margin": 2.0, "all methods": {"on_each_member's_sign": {"agree": 5, "disagree": 0}, "on_each_pair's_order": {"agree": 4, "disagree": 0, "too_close_to_tell": 6}}, "RPBE against PBEsol": {"on_each_member's_sign": {"agree": 5, "disagree": 0}, "on_each_pair's_order": {"agree": 4, "disagree": 0, "too_close_to_tell": 6}, "mean_difference": 2.0, "mean_absolute_difference_as_percent_of_the_mean_size": 10.4, "mean_absolute_difference_in_changes_between_members_as_percent_of_their_mean_size": 36.4}, "r2SCAN against PBEsol": {"on_each_member's_sign": {"agree": 3, "disagree": 0}, "on_each_pair's_order": {"agree": 2, "disagree": 0, "too_close_to_tell": 1}, "mean_difference": 2.0, "mean_absolute_difference_as_percent_of_the_mean_size": 10.7, "mean_absolute_difference_in_changes_between_members_as_percent_of_their_mean_size": 40.0}}}]}